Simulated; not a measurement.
{"series": "Reactions of Pt(CH2CHCH2)2 in the gas: exchange at Pt–CH2CHCH2", "what_changes": "the other molecule", "about": "These values are gathered from the members' own records, and the series may have further members that aren't given here. A pair of members is compared in the methods that have both. The methods disagree on it if two put it in opposite orders, each by more than any stated margin, and it's otherwise too close to tell if one is within that margin. Signs are counted likewise. A percentage is null where the mean size is within the margin. Agreement between methods doesn't show that they're right.", "quantities": [{"quantity": "the reaction's enthalpy at 298 K, in kJ/mol", "methods_and_checks": ["Single points in def2-TZVPD in PySCF, on ωB97X-D3(BJ) structures (or in a few cases ωB97X-V's) that the learned potential OrbMol-v2 proposed, with harmonic thermal terms. Each is one reaction of free molecules in the gas, which was listed by rule, and the pair may react faster in another way. Against measurements on small molecules, ωB97M-V missed three of our five marks. Its reaction enthalpies are off by 7 kJ/mol on average (8%) in 27 cases with no transition metal, which passed, and by 20 (24%) in 14 with one, which missed. Its 16 rates of abstraction are off threefold on average, which passed. Its 12 other rates are off twentyfold, and their changes between like cases by 106%, which missed. The worst are its only two of transition metals: Ti(NMe2)4 with NH3 is ten million times too slow, for no known reason, and Fe(CO)4 with H2, which changes spin, 20,000 times too fast. Its 20 activation energies are off by 7 kJ/mol (42%), which missed. In that order CCSD(T), which lacks that Ti case, is off by 6%, 16%, elevenfold, eightfold and 21%. Four more cases have no calculated rate. Nearly all the rates are of silanes and germanes, and none is of Mo, W, Ru, Rh or Ir, nor of an exchange between centres, a silylation, an addition to an oxo or a transfer of O."], "members": [{"member": "Pt(CH2CHCH2)2 + Al(CH3)3 → Pt(CH2CHCH2)(CH3) + Al(CH2CHCH2)(CH3)2", "note": "Its own record has doubts.", "ωB97M-V": 118.4, "PBE0-D3(BJ)": 114.5, "r²SCAN-D4": 109.4}, {"member": "Pt(CH2CHCH2)2 + AlCl3 → Pt(CH2CHCH2)Cl + Al(CH2CHCH2)Cl2", "note": "Its own record has doubts.", "ωB97M-V": 116.5, "PW6B95-D3(BJ)": 109.1, "PBE0-D3(BJ)": 112.1, "r²SCAN-D4": 111.2}, {"member": "Pt(CH2CHCH2)2 + AlH3 → PtH(CH2CHCH2) + AlH2(CH2CHCH2)", "note": "Its own record has doubts.", "ωB97M-V": 82.4, "PW6B95-D3(BJ)": 76.2, "PBE0-D3(BJ)": 80.2, "r²SCAN-D4": 74.7}, {"member": "Pt(CH2CHCH2)2 + BH3 → PtH(CH2CHCH2) + BH2CH2CHCH2", "ωB97M-V": 85.9, "PW6B95-D3(BJ)": 81.4, "PBE0-D3(BJ)": 83.5, "r²SCAN-D4": 83.3}, {"member": "Pt(CH2CHCH2)2 + CH3C(O)OH → Pt(CH2CHCH2)(CH3C(O)O) + CH3CHCH2", "note": "Its own record has doubts.", "ωB97M-V": -9.8, "PW6B95-D3(BJ)": -10.3, "PBE0-D3(BJ)": 1.0, "r²SCAN-D4": -10.9}, {"member": "Pt(CH2CHCH2)2 + CH3CH2OH → Pt(CH2CHCH2)(CH3CH2O) + CH3CHCH2", "note": "Its own record has doubts.", "ωB97M-V": 69.9, "PBE0-D3(BJ)": 68.3, "r²SCAN-D4": 51.6}, {"member": "Pt(CH2CHCH2)2 + CH3OH → Pt(CH2CHCH2)(CH3O) + CH3CHCH2", "ωB97M-V": 74.0, "PW6B95-D3(BJ)": 65.5, "PBE0-D3(BJ)": 72.4, "r²SCAN-D4": 55.6}, {"member": "Pt(CH2CHCH2)2 + CH3SH → Pt(CH2CHCH2)(CH3S) + CH3CHCH2", "note": "Its own record has doubts.", "ωB97M-V": -1.6, "PW6B95-D3(BJ)": -14.4, "PBE0-D3(BJ)": -10.6, "r²SCAN-D4": -18.2}, {"member": "Pt(CH2CHCH2)2 + Ga(CH3)3 → Pt(CH2CHCH2)(CH3) + Ga(CH2CHCH2)(CH3)2", "note": "Its own record has doubts.", "ωB97M-V": 127.1, "PBE0-D3(BJ)": 125.3, "r²SCAN-D4": 120.6}, {"member": "Pt(CH2CHCH2)2 + GeH4 → PtH(CH2CHCH2) + GeH3CH2CHCH2", "ωB97M-V": 118.3, "PW6B95-D3(BJ)": 119.2, "PBE0-D3(BJ)": 121.6, "r²SCAN-D4": 123.4}, {"member": "Pt(CH2CHCH2)2 + HBr → Pt(CH2CHCH2)Br + CH3CHCH2", "note": "Its own record has doubts.", "ωB97M-V": -37.7, "PBE0-D3(BJ)": -38.6, "r²SCAN-D4": -40.7}, {"member": "Pt(CH2CHCH2)2 + HCOOH → Pt(CH2CHCH2)(HCOO) + CH3CHCH2", "note": "Its own record has doubts.", "ωB97M-V": -7.0, "PW6B95-D3(BJ)": -7.3, "PBE0-D3(BJ)": 4.5, "r²SCAN-D4": -7.4}, {"member": "Pt(CH2CHCH2)2 + HCl → Pt(CH2CHCH2)Cl + CH3CHCH2", "note": "Its own record has doubts.", "ωB97M-V": -17.9, "PW6B95-D3(BJ)": -25.5, "PBE0-D3(BJ)": -18.1, "r²SCAN-D4": -23.0}, {"member": "Pt(CH2CHCH2)2 + HI → Pt(CH2CHCH2)I + CH3CHCH2", "note": "Its own record has doubts.", "ωB97M-V": -49.7, "PW6B95-D3(BJ)": -59.9, "PBE0-D3(BJ)": -53.0, "r²SCAN-D4": -53.1}, {"member": "Pt(CH2CHCH2)2 + N2H4 → Pt(CH2CHCH2)(NH2NH) + CH3CHCH2", "ωB97M-V": 37.6, "PW6B95-D3(BJ)": 33.7, "PBE0-D3(BJ)": 39.1, "r²SCAN-D4": 29.8}, {"member": "Pt(CH2CHCH2)2 + Si2H6 → PtH(CH2CHCH2) + CH2CHCH2SiH2SiH3", "note": "Its own record has doubts.", "ωB97M-V": 105.6, "PW6B95-D3(BJ)": 107.5, "PBE0-D3(BJ)": 109.1, "r²SCAN-D4": 111.3}, {"member": "Pt(CH2CHCH2)2 + SiCl(CH3)3 → Pt(CH2CHCH2)Cl + Si(CH2CHCH2)(CH3)3", "note": "Its own record has doubts.", "ωB97M-V": 90.4, "PW6B95-D3(BJ)": 86.4, "PBE0-D3(BJ)": 88.6, "r²SCAN-D4": 87.5}, {"member": "Pt(CH2CHCH2)2 + SiH2Cl2 → Pt(CH2CHCH2)Cl + SiH2ClCH2CHCH2", "ωB97M-V": 67.5, "PW6B95-D3(BJ)": 63.3, "PBE0-D3(BJ)": 65.2, "r²SCAN-D4": 64.5}, {"member": "Pt(CH2CHCH2)2 + SiH3N(CH3)2 → Pt(CH2CHCH2)(N(CH3)2) + SiH3CH2CHCH2", "ωB97M-V": 101.7, "PW6B95-D3(BJ)": 92.0, "PBE0-D3(BJ)": 90.3, "r²SCAN-D4": 80.0}, {"member": "Pt(CH2CHCH2)2 + Zn(C2H5)2 → Pt(CH2CHCH2)(C2H5) + Zn(CH2CHCH2)(C2H5)", "ωB97M-V": 94.6, "PW6B95-D3(BJ)": 92.7, "PBE0-D3(BJ)": 94.3, "r²SCAN-D4": 94.7}], "agreement": {"margin": 4.0, "all methods": {"on_each_member's_sign": {"agree": 17, "disagree": 1, "too_close_to_tell": 2}, "on_each_pair's_order": {"agree": 173, "disagree": 5, "too_close_to_tell": 12}}, "PBE0-D3(BJ) against ωB97M-V": {"on_each_member's_sign": {"agree": 17, "disagree": 1, "too_close_to_tell": 2}, "on_each_pair's_order": {"agree": 177, "disagree": 2, "too_close_to_tell": 11}, "mean_difference": -0.825, "mean_absolute_difference_as_percent_of_the_mean_size": 5.5, "mean_absolute_difference_in_changes_between_members_as_percent_of_their_mean_size": 8.7}, "r²SCAN-D4 against ωB97M-V": {"on_each_member's_sign": {"agree": 19, "disagree": 0, "too_close_to_tell": 1}, "on_each_pair's_order": {"agree": 173, "disagree": 5, "too_close_to_tell": 12}, "mean_difference": -6.1, "mean_absolute_difference_as_percent_of_the_mean_size": 10.2, "mean_absolute_difference_in_changes_between_members_as_percent_of_their_mean_size": 12.9}, "PW6B95-D3(BJ) against ωB97M-V": {"on_each_member's_sign": {"agree": 15, "disagree": 0, "too_close_to_tell": 1}, "on_each_pair's_order": {"agree": 111, "disagree": 2, "too_close_to_tell": 7}, "mean_difference": -4.93, "mean_absolute_difference_as_percent_of_the_mean_size": 8.0, "mean_absolute_difference_in_changes_between_members_as_percent_of_their_mean_size": 8.0}}}, {"quantity": "the enthalpy of the fastest path's highest saddle over the free reactants at 298 K, in kJ/mol", "methods_and_checks": ["Single points in def2-TZVPD in PySCF, on ωB97X-D3(BJ) structures (or in a few cases ωB97X-V's) that the learned potential OrbMol-v2 proposed, with harmonic thermal terms. Each is one reaction of free molecules in the gas, which was listed by rule, and the pair may react faster in another way. Against measurements on small molecules, ωB97M-V missed three of our five marks. Its reaction enthalpies are off by 7 kJ/mol on average (8%) in 27 cases with no transition metal, which passed, and by 20 (24%) in 14 with one, which missed. Its 16 rates of abstraction are off threefold on average, which passed. Its 12 other rates are off twentyfold, and their changes between like cases by 106%, which missed. The worst are its only two of transition metals: Ti(NMe2)4 with NH3 is ten million times too slow, for no known reason, and Fe(CO)4 with H2, which changes spin, 20,000 times too fast. Its 20 activation energies are off by 7 kJ/mol (42%), which missed. In that order CCSD(T), which lacks that Ti case, is off by 6%, 16%, elevenfold, eightfold and 21%. Four more cases have no calculated rate. Nearly all the rates are of silanes and germanes, and none is of Mo, W, Ru, Rh or Ir, nor of an exchange between centres, a silylation, an addition to an oxo or a transfer of O."], "members": [{"member": "Pt(CH2CHCH2)2 + Al(CH3)3 → Pt(CH2CHCH2)(CH3) + Al(CH2CHCH2)(CH3)2", "note": "Its own record has doubts.", "ωB97M-V": 20.4, "PW6B95-D3(BJ)": 19.4, "PBE0-D3(BJ)": 13.3, "r²SCAN-D4": 13.3}, {"member": "Pt(CH2CHCH2)2 + AlCl3 → Pt(CH2CHCH2)Cl + Al(CH2CHCH2)Cl2", "note": "Its own record has doubts.", "ωB97M-V": -38.7, "PW6B95-D3(BJ)": -43.2, "PBE0-D3(BJ)": -41.8, "r²SCAN-D4": -39.4}, {"member": "Pt(CH2CHCH2)2 + AlH3 → PtH(CH2CHCH2) + AlH2(CH2CHCH2)", "note": "Its own record has doubts.", "ωB97M-V": -51.9, "PW6B95-D3(BJ)": -53.4, "PBE0-D3(BJ)": -63.2, "r²SCAN-D4": -65.4}, {"member": "Pt(CH2CHCH2)2 + BH3 → PtH(CH2CHCH2) + BH2CH2CHCH2", "ωB97M-V": 8.0, "PW6B95-D3(BJ)": 2.1, "PBE0-D3(BJ)": -5.4, "r²SCAN-D4": -4.0}, {"member": "Pt(CH2CHCH2)2 + CH3C(O)OH → Pt(CH2CHCH2)(CH3C(O)O) + CH3CHCH2", "note": "Its own record has doubts.", "ωB97M-V": 54.5, "PW6B95-D3(BJ)": 56.6, "PBE0-D3(BJ)": 43.0, "r²SCAN-D4": 27.5}, {"member": "Pt(CH2CHCH2)2 + CH3CH2OH → Pt(CH2CHCH2)(CH3CH2O) + CH3CHCH2", "note": "Its own record has doubts.", "ωB97M-V": 59.2, "PW6B95-D3(BJ)": 62.4, "PBE0-D3(BJ)": 49.2, "r²SCAN-D4": 34.9}, {"member": "Pt(CH2CHCH2)2 + CH3OH → Pt(CH2CHCH2)(CH3O) + CH3CHCH2", "ωB97M-V": 62.3, "PW6B95-D3(BJ)": 65.4, "PBE0-D3(BJ)": 52.3, "r²SCAN-D4": 37.7}, {"member": "Pt(CH2CHCH2)2 + CH3SH → Pt(CH2CHCH2)(CH3S) + CH3CHCH2", "note": "Its own record has doubts.", "ωB97M-V": 14.5, "PBE0-D3(BJ)": -13.2, "r²SCAN-D4": -19.9}, {"member": "Pt(CH2CHCH2)2 + Ga(CH3)3 → Pt(CH2CHCH2)(CH3) + Ga(CH2CHCH2)(CH3)2", "note": "Its own record has doubts.", "ωB97M-V": 41.8, "PW6B95-D3(BJ)": 43.6, "PBE0-D3(BJ)": 37.2, "r²SCAN-D4": 32.7}, {"member": "Pt(CH2CHCH2)2 + GeH4 → PtH(CH2CHCH2) + GeH3CH2CHCH2", "ωB97M-V": 76.4, "PW6B95-D3(BJ)": 79.7, "PBE0-D3(BJ)": 70.1, "r²SCAN-D4": 68.2}, {"member": "Pt(CH2CHCH2)2 + HBr → Pt(CH2CHCH2)Br + CH3CHCH2", "note": "Its own record has doubts.", "ωB97M-V": 57.1, "PW6B95-D3(BJ)": 53.7, "PBE0-D3(BJ)": 42.5, "r²SCAN-D4": 38.5}, {"member": "Pt(CH2CHCH2)2 + HCOOH → Pt(CH2CHCH2)(HCOO) + CH3CHCH2", "note": "Its own record has doubts.", "ωB97M-V": 53.5, "PW6B95-D3(BJ)": 55.3, "PBE0-D3(BJ)": 41.8, "r²SCAN-D4": 26.9}, {"member": "Pt(CH2CHCH2)2 + HCl → Pt(CH2CHCH2)Cl + CH3CHCH2", "note": "Its own record has doubts.", "ωB97M-V": 75.7, "PW6B95-D3(BJ)": 73.4, "PBE0-D3(BJ)": 64.2, "r²SCAN-D4": 58.1}, {"member": "Pt(CH2CHCH2)2 + HI → Pt(CH2CHCH2)I + CH3CHCH2", "note": "Its own record has doubts.", "ωB97M-V": 31.0, "PW6B95-D3(BJ)": 28.5, "PBE0-D3(BJ)": 16.4, "r²SCAN-D4": 11.3}, {"member": "Pt(CH2CHCH2)2 + N2H4 → Pt(CH2CHCH2)(NH2NH) + CH3CHCH2", "ωB97M-V": 62.5, "PW6B95-D3(BJ)": 64.0, "PBE0-D3(BJ)": 45.5, "r²SCAN-D4": 31.5}, {"member": "Pt(CH2CHCH2)2 + Si2H6 → Pt(CH2CHCH2)(SiH3) + SiH3CH2CHCH2", "note": "Its own record has doubts.", "ωB97M-V": 39.9, "PW6B95-D3(BJ)": 37.4, "PBE0-D3(BJ)": 34.4, "r²SCAN-D4": 35.7}, {"member": "Pt(CH2CHCH2)2 + Si2H6 → PtH(CH2CHCH2) + CH2CHCH2SiH2SiH3", "note": "Its own record has doubts.", "ωB97M-V": 53.2, "PW6B95-D3(BJ)": 53.1, "PBE0-D3(BJ)": 47.7, "r²SCAN-D4": 49.6}, {"member": "Pt(CH2CHCH2)2 + SiCl(CH3)3 → Pt(CH2CHCH2)Cl + Si(CH2CHCH2)(CH3)3", "note": "Its own record has doubts.", "ωB97M-V": 114.0, "PBE0-D3(BJ)": 115.2, "r²SCAN-D4": 118.2}, {"member": "Pt(CH2CHCH2)2 + SiH2Cl2 → Pt(CH2CHCH2)Cl + SiH2ClCH2CHCH2", "ωB97M-V": 80.5, "PW6B95-D3(BJ)": 78.9, "PBE0-D3(BJ)": 73.1, "r²SCAN-D4": 75.2}, {"member": "Pt(CH2CHCH2)2 + SiH3N(CH3)2 → Pt(CH2CHCH2)(N(CH3)2) + SiH3CH2CHCH2", "ωB97M-V": 97.1, "PW6B95-D3(BJ)": 92.5, "PBE0-D3(BJ)": 87.9, "r²SCAN-D4": 82.7}, {"member": "Pt(CH2CHCH2)2 + SiH4 → Pt(CH2CHCH2)(SiH3) + CH3CHCH2", "note": "Its own record has doubts.", "ωB97M-V": 40.6, "PW6B95-D3(BJ)": 47.5, "PBE0-D3(BJ)": 32.8, "r²SCAN-D4": 33.6}, {"member": "Pt(CH2CHCH2)2 + Zn(C2H5)2 → Pt(CH2CHCH2)(C2H5) + Zn(CH2CHCH2)(C2H5)", "ωB97M-V": 35.9, "PW6B95-D3(BJ)": 35.8, "PBE0-D3(BJ)": 32.0, "r²SCAN-D4": 26.7}], "agreement": {"margin": 4.0, "all methods": {"on_each_member's_sign": {"agree": 20, "disagree": 2}, "on_each_pair's_order": {"agree": 189, "disagree": 12, "too_close_to_tell": 30}}, "PBE0-D3(BJ) against ωB97M-V": {"on_each_member's_sign": {"agree": 20, "disagree": 2}, "on_each_pair's_order": {"agree": 207, "disagree": 1, "too_close_to_tell": 23}, "mean_difference": -9.66, "mean_absolute_difference_as_percent_of_the_mean_size": 18.4, "mean_absolute_difference_in_changes_between_members_as_percent_of_their_mean_size": 15.1}, "r²SCAN-D4 against ωB97M-V": {"on_each_member's_sign": {"agree": 20, "disagree": 1, "too_close_to_tell": 1}, "on_each_pair's_order": {"agree": 192, "disagree": 12, "too_close_to_tell": 27}, "mean_difference": -14.3, "mean_absolute_difference_as_percent_of_the_mean_size": 27.6, "mean_absolute_difference_in_changes_between_members_as_percent_of_their_mean_size": 28.7}, "PW6B95-D3(BJ) against ωB97M-V": {"on_each_member's_sign": {"agree": 19, "disagree": 0, "too_close_to_tell": 1}, "on_each_pair's_order": {"agree": 174, "disagree": 0, "too_close_to_tell": 16}, "mean_difference": -0.315, "mean_absolute_difference_as_percent_of_the_mean_size": 5.2, "mean_absolute_difference_in_changes_between_members_as_percent_of_their_mean_size": 9.6}}}]}